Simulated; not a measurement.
{"material": "C2/c Cu₆Sn₅(001) on I-42d ZnSiAs₂(100)", "family": "metals on semiconductors and insulators", "design": {"substrate": "ZnSiAs2", "film": "Cu6Sn5", "fit": 1}, "method": "One abrupt interface between two stoichiometric slabs in vacuum, at 0 K, with the film strained to the substrate. Indices are on the axes of each space group's standard setting. Each crystal was relaxed beforehand in r²SCAN+rVV10 in VASP. The learned potential PET-MAD ranked its faces and endings, and with D3 chose the arrangement, and but for magnetic metals and some other magnets set the film's thinning and inner displacements and each slab's far face, which DFT holds as they are. r²SCAN+rVV10 in our DFT code (PAW, 480 eV, dipole correction) relaxed up to 6 Å on each side of the interface, and the same atoms of each slab alone, for up to three pairs of endings. The values are those of the pair with the highest work of separation less the cost of its two cuts, which is the potential's less what the bare slabs gain in DFT. Band edges are those of the unstrained bulk crystals in HSE06, plus any spin–orbit shift from r²SCAN in VASP, lined up by the atoms' potentials in each slab's middle, and followed to the interface along any field there.", "check_against_measurements": {"summary": "The barriers were compared with published measurements on 249 pairs, whatever face was measured and with a pair's two barriers related by its measured gap, and were 0.45 eV off for electrons and 0.53 for holes (root mean square), with the largest misses on wide gaps. Their differences between two substrates under one metal beat predicting none, though for electrons only narrowly without the gaps of over 5 eV, but those between two metals on one substrate didn't: they were 0.44 eV off against 0.38, though 70% of those measured at 0.2 eV or more had the right sign. The works were compared with those of 62 pairs, mostly from liquid drops on ceramics or glass and then raised by 28% (the median by which the solid metals' calculated surface energies exceed their liquids' measured surface tensions), and were 0.76 J/m² too high on average, most of all on nitrides, SiC and diamond, and their differences were worse than predicting none (1.04 against 0.54 J/m²). The dipole is unchecked. Where two metals' barriers were calculated to differ by 0.65 eV or more, the measured difference was typically a third of that, so a ranking of metals is the calculation's, and may not hold in real contacts. The 25 electron barriers that were calculated at 0.6 eV or less, with 1.5 eV or more for holes, were 0.5 eV too low on average. About a fifth of the library was added after this comparison: most of its magnets, ordered alloys and semimetals, every crystal of over 24 atoms, and those with Pr, Nd or a noble gas. Eleven electron barriers with those metals, seven of them Cr's, were then 0.77 eV off, or 0.43 without Cr on BN, which was 2.2 eV too low. Three more were stopped unfinished.", "properties": {"electron barrier": {"bar": "missed, with an error in a change of substrate of 0.63 eV, against a bar of 0.40 and 1.31 for predicting no change", "least_change_taken_as_resolved": "0.65 eV"}, "hole barrier": {"bar": "missed, with an error in a change of substrate of 0.80 eV, against a bar of 0.40 and 1.71 for predicting no change", "least_change_taken_as_resolved": "0.8 eV"}}, "failed": {"a barrier's change between two metals on one substrate": "an error of 0.44 eV, against a bar of 0.40 and 0.38 for predicting no change", "work of separation": "an error in a change of 1.04 J/m², against a bar of 0.45 and 0.54 for predicting no change"}}, "warnings": ["Nothing tests how far the two crystals would react in time, or whether this interface could be grown. Other faces, endings or oxygen contents can give very different values."], "caution": "Some of these results are doubtful; see the notes after them.", "substrate": {"formula": "ZnSiAs2", "space_group": "I-42d", "lattice_lengths_A": [5.592, 5.592, 10.902], "face": "(100)", "cells_in_the_ending": 1, "outer_planes_before_relaxing": "As₂, Zn₂Si₂ at 1.4 Å, As₄ at 2.8 Å (the cut goes through a plane of As₄, and leaves it partly filled, with As₂)", "on_the_relaxed_bare_face": "each element's outermost atom lies at a depth of 0.0 Å for As, 1.5 Å for Si and 1.6 Å for Zn", "hse06_gap_eV": 1.69, "r2scan_rvv10_gap_without_spin_orbit_coupling_eV": 1.37, "spin_orbit_coupling_included": true, "bare_ionisation_energy_eV": 5.29, "bare_electron_affinity_eV": 3.59}, "film": {"formula": "Cu6Sn5", "space_group": "C2/c", "lattice_lengths_A": [10.944, 7.237, 9.824], "face": "(001)", "cells_in_the_ending": 1, "outer_planes_before_relaxing": "Cu, Sn at 0.3 Å, Cu at 0.9 Å, CuSn at 1.4 Å", "on_the_relaxed_bare_face": "each element's outermost atom lies at a depth of 0.0 Å for Sn and 0.1 Å for Cu", "note": "The lattice lengths are the unstrained crystal's, and the bare levels the strained film's.", "bare_work_function_eV": 4.5}, "fit": "3 cells of Cu₆Sn₅(001) on 2 of ZnSiAs₂(100), with [100] along [010], in 121.9 Å² and 227 atoms; the film is strained by +2.2% and +0.4% in the plane and −1.0% along its normal", "values": {"electron_barrier_eV": 1.18, "hole_barrier_eV": 0.51, "work_of_separation_J_per_m2": 1.1, "shortest_distance_across_A": 2.34, "interface_dipole_eV": -0.28}, "standard_errors": {}, "definitions": {"electron_barrier_eV": "The substrate's conduction edge less the Fermi level.", "hole_barrier_eV": "The Fermi level less the substrate's valence edge.", "work_of_separation_J_per_m2": "The energy to part the interface into two relaxed slabs, with the film still strained.", "shortest_distance_across_A": "The shortest distance between an atom of the substrate and one of the film.", "interface_dipole_eV": "How far joining raises the film's levels against the substrate's, from where a common vacuum level puts them."}, "search": ["the learned potential PET-MAD, with D3's dispersion, relaxed 96 placings of 3 pairs of endings, and has a work of separation of 1.25 J/m² for this one", "ZnSiAs₂ ends, before relaxing and in one cell of its face, in As₂, Zn₂Si₂ at 1.4 Å, As₄ at 2.8 Å (the cut goes through a plane of As₄, and leaves it partly filled, with As₂)", "Cu₆Sn₅ ends, before relaxing and in one cell of its face, in Cu, Sn at 0.3 Å, Cu at 0.9 Å, CuSn at 1.4 Å"], "other_endings": ["in the same DFT with Cu₆Sn₅ ending in Cu, CuSn at 0.9 Å, Sn at 1.3 Å, Cu at 2.1 Å, which ranks 0.10 J/m² behind: electron barrier 1.22 eV, hole barrier 0.47 eV, dipole −0.21 eV and work of separation 1.02 J/m², with a bare work function of 4.60 eV for Cu₆Sn₅ and Cu–Si nearest across (its joined cell's furthest atom, of Sn, moved 2.23 Å; less sure, for a rearranged joined cell and a rearranged bare slab)", "in the same DFT with Cu₆Sn₅ ending in CuSn, Sn at 0.6 Å, Cu at 1.3 Å, Sn at 1.7 Å, which ranks 0.18 J/m² behind: electron barrier 1.15 eV, hole barrier 0.55 eV, dipole −0.21 eV and work of separation 0.93 J/m², with a bare work function of 4.53 eV for Cu₆Sn₅ and Cu–As nearest across (its joined cell's furthest atom, of Zn, moved 0.92 Å)"], "bonding": "shortest distance across 2.34 Å (Cu–Zn, the film's atom first); contacts within 1.17 times their covalent radii and 0.7 Å of both atoms' shortest: Cu–Zn 2.5 per nm² at 2.34–2.59 Å, Cu–As 9.0 per nm² at 2.39–2.92 Å, Cu–Si 2.5 per nm² at 2.40–2.52 Å, Sn–Si 0.8 per nm² at 2.58 Å, Sn–As 3.3 per nm² at 2.63–2.94 Å, Sn–Zn 1.6 per nm² at 2.73–2.99 Å", "structure": {"cell_A": [[-11.184, 0.0, 0.0], [-5.592, -10.902, 0.0], [0.0, 0.0, 50.4]], "symbols": "As As Zn Zn Si Si As As As As Zn Zn Si Si As As As As Zn Zn Si Si As As As As Zn Zn Si Si As As As As Zn Zn Si Si As As As As Zn Zn Si Si As As As As Zn Zn Si Si As As As As Zn Zn Si Si As As As As Zn Zn Si Si As As As As Zn Zn Si Si As As As As Zn Zn Si Si As As As As Zn Zn Si Si As As As As Zn Zn Si Si As As As As Zn Zn Si Si As As As As Zn Zn Si Si As As As As Zn Zn Si Si As As Sn Cu Sn Cu Sn Cu Cu Sn Cu Sn Cu Sn Cu Sn Cu Sn Cu Cu Sn Cu Sn Cu Sn Cu Sn Cu Sn Cu Cu Sn Cu Sn Cu Sn Cu Sn Cu Sn Cu Cu Sn Cu Sn Cu Sn Cu Sn Cu Sn Cu Cu Sn Cu Sn Cu Sn Cu Sn Cu Sn Cu Cu Sn Cu Sn Cu Sn Cu Sn Cu Sn Cu Cu Sn Cu Sn Cu Sn Cu Sn Cu Sn Cu Cu Sn Cu Sn Cu Sn Cu Sn Cu Sn Cu Cu Sn Cu Sn Cu", "substrate_atoms": 128, "positions_from_the_learned_potential_A": [[-10.1, -10.31, 7.07], [-6.36, -1.19, 7.22], [-9.07, -4.55, 8.86], [-5.23, -8.7, 8.73], [-8.33, -0.2, 8.55], [-5.19, -2.78, 8.7], [-9.64, -1.34, 10.14], [-6.87, -4.02, 9.87], [-7.16, -9.5, 9.88], [-9.79, -6.76, 9.89], [-11.24, -10.83, 11.33], [-8.3, -2.79, 11.43], [-5.64, -5.47, 11.29], [-8.41, -8.12, 11.32], [-6.99, -6.81, 12.67], [-9.72, -9.54, 12.74], [-9.86, -4.09, 12.74], [-6.99, -1.36, 12.81], [-8.39, -5.45, 14.13], [-5.59, -8.18, 14.13], [-8.39, -0.0, 14.13], [-5.59, -2.73, 14.13], [-9.79, -1.36, 15.46], [-6.92, -4.09, 15.53], [-7.06, -9.54, 15.53], [-9.79, -6.81, 15.6], [-5.59, -0.0, 16.93], [-8.39, -2.73, 16.93], [-5.59, -5.45, 16.93], [-8.39, -8.18, 16.93], [-6.99, -6.81, 18.26], [-9.72, -9.54, 18.33], [-9.86, -4.09, 18.33], [-6.99, -1.36, 18.4], [-8.39, -5.45, 19.73], [-5.59, -8.18, 19.73], [-8.39, -0.0, 19.73], [-5.59, -2.73, 19.73], [-9.79, -1.36, 21.05], [-6.92, -4.09, 21.12], [-7.06, -9.54, 21.12], [-9.79, -6.81, 21.19], [-5.59, -0.0, 22.52], [-8.39, -2.73, 22.52], [-5.59, -5.45, 22.52], [-8.39, -8.18, 22.52], [-6.99, -6.82, 23.83], [-9.74, -9.52, 23.96], [-9.84, -4.07, 23.9], [-6.97, -1.39, 23.96], [-8.32, -5.39, 25.27], [-5.66, -8.23, 25.26], [-8.34, -0.04, 25.31], [-5.53, -2.69, 25.31], [-9.83, -1.33, 26.66], [-6.86, -4.05, 26.69], [-7.2, -9.43, 26.79], [-9.71, -6.65, 26.78], [-6.01, -0.38, 28.5], [-8.13, -2.39, 28.03], [-11.18, -5.22, 28.03], [-8.57, -8.11, 28.31], [-6.79, -6.7, 29.4], [-11.24, -3.21, 29.32], [-15.69, -10.31, 7.07], [-0.77, -1.19, 7.22], [-3.48, -4.55, 8.86], [-10.82, -8.7, 8.73], [-2.74, -0.2, 8.55], [-10.79, -2.78, 8.7], [-4.05, -1.34, 10.14], [-12.47, -4.02, 9.87], [-12.75, -9.5, 9.88], [-4.2, -6.76, 9.89], [-5.65, -10.83, 11.33], [-2.71, -2.79, 11.43], [-11.23, -5.47, 11.29], [-14.0, -8.12, 11.32], [-12.58, -6.81, 12.67], [-15.31, -9.54, 12.74], [-4.26, -4.09, 12.74], [-1.4, -1.36, 12.81], [-13.98, -5.45, 14.13], [-11.18, -8.18, 14.13], [-2.8, -0.0, 14.13], [-11.18, -2.73, 14.13], [-4.19, -1.36, 15.46], [-12.51, -4.09, 15.53], [-12.65, -9.54, 15.53], [-4.19, -6.81, 15.6], [-11.18, -0.0, 16.93], [-2.8, -2.73, 16.93], [-11.18, -5.45, 16.93], [-13.98, -8.18, 16.93], [-12.58, -6.81, 18.26], [-15.31, -9.54, 18.33], [-4.26, -4.09, 18.33], [-1.4, -1.36, 18.4], [-13.98, -5.45, 19.73], [-11.18, -8.18, 19.73], [-2.8, -0.0, 19.73], [-11.18, -2.73, 19.73], [-4.19, -1.36, 21.05], [-12.51, -4.09, 21.12], [-12.65, -9.54, 21.12], [-4.19, -6.81, 21.19], [-11.18, -0.0, 22.52], [-2.8, -2.73, 22.52], [-11.18, -5.45, 22.52], [-13.98, -8.18, 22.52], [-12.53, -6.88, 23.85], [-15.29, -9.58, 23.92], [-4.25, -4.09, 23.89], [-1.43, -1.31, 23.99], [-14.0, -5.53, 25.17], [-11.18, -8.19, 25.48], [-8.44, -10.89, 25.38], [-11.19, -2.7, 25.26], [-4.26, -1.29, 26.75], [-12.59, -4.09, 26.51], [-12.67, -9.65, 26.87], [-4.15, -6.94, 26.61], [-16.44, -10.35, 27.95], [-2.52, -2.53, 28.04], [-5.4, -5.49, 27.9], [-14.63, -8.79, 27.92], [-11.68, -7.32, 29.17], [-3.86, -4.28, 29.16], [-8.45, -4.08, 43.33], [-12.77, -5.47, 42.89], [-5.97, -6.64, 42.99], [-10.37, -5.48, 42.12], [-3.79, -4.38, 41.99], [-7.98, -5.69, 41.2], [-12.36, -4.29, 40.73], [-6.71, -3.32, 40.78], [-5.57, -5.68, 40.35], [-4.2, -7.91, 39.8], [-3.13, -5.46, 39.47], [-7.69, -6.67, 38.66], [-11.98, -5.46, 38.43], [-5.14, -4.28, 38.15], [-9.64, -5.43, 37.38], [-14.13, -6.6, 37.05], [-7.21, -5.28, 36.47], [-6.01, -3.01, 36.02], [-6.01, -7.65, 36.02], [-4.81, -5.28, 35.58], [-3.47, -2.96, 34.99], [-13.58, -5.45, 34.72], [-6.9, -4.28, 33.94], [-11.22, -5.42, 33.72], [-4.4, -6.72, 33.41], [-8.87, -5.42, 32.64], [-13.36, -4.27, 32.4], [-6.45, -5.7, 31.79], [-5.4, -7.89, 31.16], [-5.25, -3.27, 31.27], [-3.96, -5.72, 31.06], [-8.28, -4.3, 30.27], [-12.89, -5.28, 29.96], [-2.86, -0.45, 43.33], [-7.18, -1.84, 42.89], [-11.56, -3.01, 42.99], [-4.78, -1.85, 42.12], [-9.38, -0.75, 41.99], [-2.39, -2.06, 41.2], [-6.77, -0.65, 40.73], [-6.71, -10.59, 40.78], [-11.16, -2.05, 40.35], [-9.79, -4.28, 39.8], [-8.72, -1.82, 39.47], [-2.1, -3.04, 38.66], [-6.39, -1.83, 38.43], [-10.73, -0.64, 38.15], [-4.05, -1.8, 37.38], [-8.54, -2.97, 37.05], [-1.62, -1.65, 36.47], [-6.01, -10.27, 36.02], [-11.61, -4.02, 36.02], [-10.4, -1.65, 35.58], [-14.66, -10.26, 34.98], [-7.94, -1.78, 34.66], [-1.31, -0.62, 33.88], [-5.61, -1.84, 33.65], [-9.94, -2.96, 33.39], [-3.32, -1.83, 32.51], [-7.78, -0.66, 32.22], [-12.01, -2.04, 31.75], [-10.86, -4.35, 31.41], [-16.43, -10.6, 31.16], [-9.6, -1.99, 30.73], [-2.65, -0.77, 30.11], [-7.11, -1.89, 30.09], [-14.04, -7.72, 43.33], [-7.18, -9.1, 42.89], [-11.56, -10.28, 42.99], [-4.78, -9.11, 42.12], [-9.38, -8.02, 41.99], [-13.57, -9.33, 41.2], [-6.77, -7.92, 40.73], [-12.3, -6.95, 40.78], [-11.16, -9.31, 40.35], [-4.2, -0.64, 39.8], [-8.72, -9.09, 39.47], [-13.28, -10.31, 38.66], [-6.39, -9.1, 38.43], [-10.73, -7.91, 38.15], [-15.24, -9.07, 37.38], [-8.54, -10.24, 37.05], [-12.8, -8.92, 36.47], [-11.6, -6.64, 36.02], [-6.01, -0.38, 36.02], [-10.4, -8.92, 35.58], [-9.04, -6.63, 35.01], [-8.0, -9.1, 34.66], [-12.53, -7.92, 33.91], [-5.65, -9.13, 33.58], [-10.0, -10.32, 33.25], [-14.51, -9.16, 32.56], [-7.87, -8.07, 32.25], [-12.02, -9.32, 31.67], [-5.21, -0.52, 30.94], [-10.64, -7.02, 31.59], [-9.59, -9.27, 30.19], [-14.02, -7.98, 30.27], [-7.06, -9.31, 29.8]], "relaxed_positions_A": [[-10.1, -10.31, 7.07], [-6.36, -1.19, 7.22], [-9.07, -4.55, 8.86], [-5.23, -8.7, 8.73], [-8.33, -0.2, 8.55], [-5.19, -2.78, 8.7], [-9.64, -1.34, 10.14], [-6.87, -4.02, 9.87], [-7.16, -9.5, 9.88], [-9.79, -6.76, 9.89], [-11.24, -10.83, 11.33], [-8.3, -2.79, 11.43], [-5.64, -5.47, 11.29], [-8.41, -8.12, 11.32], [-6.99, -6.81, 12.67], [-9.72, -9.54, 12.74], [-9.86, -4.09, 12.74], [-6.99, -1.36, 12.81], [-8.39, -5.45, 14.13], [-5.59, -8.18, 14.13], [-8.39, 0.0, 14.13], [-5.59, -2.73, 14.13], [-9.79, -1.36, 15.46], [-6.92, -4.09, 15.53], [-7.06, -9.54, 15.53], [-9.79, -6.81, 15.6], [-5.59, 0.0, 16.93], [-8.39, -2.73, 16.93], [-5.59, -5.45, 16.93], [-8.39, -8.18, 16.93], [-6.99, -6.81, 18.26], [-9.72, -9.54, 18.33], [-9.86, -4.09, 18.33], [-6.99, -1.36, 18.4], [-8.39, -5.45, 19.73], [-5.59, -8.18, 19.73], [-8.39, 0.0, 19.73], [-5.59, -2.73, 19.73], [-9.79, -1.36, 21.05], [-6.92, -4.09, 21.12], [-7.06, -9.54, 21.12], [-9.79, -6.81, 21.19], [-5.59, 0.0, 22.52], [-8.39, -2.73, 22.52], [-5.59, -5.45, 22.52], [-8.39, -8.18, 22.52], [-7.0, -6.81, 23.83], [-9.75, -9.51, 23.95], [-9.85, -4.07, 23.9], [-6.98, -1.39, 23.97], [-8.33, -5.39, 25.27], [-5.65, -8.22, 25.24], [-8.35, -0.05, 25.34], [-5.54, -2.7, 25.31], [-9.83, -1.35, 26.7], [-6.85, -4.07, 26.7], [-7.16, -9.46, 26.74], [-9.73, -6.7, 26.77], [-6.0, -0.38, 28.52], [-8.06, -2.39, 28.03], [-11.18, -5.28, 28.04], [-8.52, -8.16, 28.23], [-6.81, -6.69, 29.42], [-11.16, -3.31, 29.38], [-15.69, -10.31, 7.07], [-0.77, -1.19, 7.22], [-3.48, -4.55, 8.86], [-10.82, -8.7, 8.73], [-2.74, -0.2, 8.55], [-10.79, -2.78, 8.7], [-4.05, -1.34, 10.14], [-12.47, -4.02, 9.87], [-12.75, -9.5, 9.88], [-4.2, -6.76, 9.89], [-5.65, -10.83, 11.33], [-2.71, -2.79, 11.43], [-11.23, -5.47, 11.29], [-14.0, -8.12, 11.32], [-12.58, -6.81, 12.67], [-15.31, -9.54, 12.74], [-4.26, -4.09, 12.74], [-1.4, -1.36, 12.81], [-13.98, -5.45, 14.13], [-11.18, -8.18, 14.13], [-2.8, 0.0, 14.13], [-11.18, -2.73, 14.13], [-4.19, -1.36, 15.46], [-12.51, -4.09, 15.53], [-12.65, -9.54, 15.53], [-4.19, -6.81, 15.6], [-11.18, 0.0, 16.93], [-2.8, -2.73, 16.93], [-11.18, -5.45, 16.93], [-13.98, -8.18, 16.93], [-12.58, -6.81, 18.26], [-15.31, -9.54, 18.33], [-4.26, -4.09, 18.33], [-1.4, -1.36, 18.4], [-13.98, -5.45, 19.73], [-11.18, -8.18, 19.73], [-2.8, 0.0, 19.73], [-11.18, -2.73, 19.73], [-4.19, -1.36, 21.05], [-12.51, -4.09, 21.12], [-12.65, -9.54, 21.12], [-4.19, -6.81, 21.19], [-11.18, 0.0, 22.52], [-2.8, -2.73, 22.52], [-11.18, -5.45, 22.52], [-13.98, -8.18, 22.52], [-12.53, -6.87, 23.85], [-15.28, -9.58, 23.92], [-4.26, -4.08, 23.9], [-1.43, -1.32, 24.0], [-13.98, -5.5, 25.2], [-11.22, -8.22, 25.47], [-8.45, -10.89, 25.36], [-11.18, -2.7, 25.27], [-4.28, -1.28, 26.74], [-12.57, -4.07, 26.54], [-12.7, -9.66, 26.89], [-4.13, -6.94, 26.61], [-16.47, -10.38, 28.02], [-2.53, -2.48, 28.03], [-5.38, -5.5, 27.92], [-14.67, -8.79, 27.94], [-11.56, -7.5, 29.32], [-3.8, -4.29, 29.16], [-8.46, -4.06, 43.4], [-12.78, -5.45, 42.96], [-5.97, -6.62, 43.06], [-10.38, -5.46, 42.18], [-3.8, -4.36, 42.05], [-7.98, -5.67, 41.26], [-12.37, -4.27, 40.8], [-6.72, -3.3, 40.85], [-5.57, -5.66, 40.41], [-4.21, -7.89, 39.86], [-3.13, -5.44, 39.54], [-7.7, -6.65, 38.73], [-11.99, -5.44, 38.49], [-5.14, -4.26, 38.21], [-9.65, -5.41, 37.45], [-14.14, -6.58, 37.12], [-7.22, -5.26, 36.53], [-6.02, -2.99, 36.09], [-6.02, -7.63, 36.09], [-4.81, -5.27, 35.65], [-3.47, -2.93, 35.04], [-13.59, -5.42, 34.78], [-6.88, -4.25, 34.01], [-11.22, -5.39, 33.82], [-4.39, -6.69, 33.46], [-8.84, -5.39, 32.73], [-13.35, -4.24, 32.44], [-6.41, -5.64, 31.85], [-5.42, -7.85, 31.22], [-5.23, -3.25, 31.26], [-3.94, -5.7, 31.1], [-8.3, -4.31, 30.31], [-12.8, -5.32, 29.97], [-2.86, -0.43, 43.4], [-7.19, -1.82, 42.96], [-11.57, -2.99, 43.06], [-4.78, -1.83, 42.18], [-9.39, -0.73, 42.05], [-2.39, -2.04, 41.26], [-6.77, -0.63, 40.8], [-6.72, -10.57, 40.85], [-11.16, -2.03, 40.41], [-9.8, -4.26, 39.86], [-8.73, -1.8, 39.54], [-2.11, -3.02, 38.73], [-6.39, -1.81, 38.49], [-10.74, -0.62, 38.21], [-4.06, -1.78, 37.45], [-8.55, -2.95, 37.12], [-1.63, -1.63, 36.53], [-6.02, -10.25, 36.09], [-11.61, -4.0, 36.09], [-10.41, -1.63, 35.65], [-14.67, -10.23, 35.03], [-7.93, -1.76, 34.73], [-1.33, -0.59, 33.95], [-5.61, -1.82, 33.7], [-9.91, -2.93, 33.45], [-3.32, -1.81, 32.55], [-7.76, -0.65, 32.28], [-11.99, -2.0, 31.84], [-10.85, -4.33, 31.51], [-16.48, -10.57, 31.11], [-9.62, -1.97, 30.83], [-2.65, -0.76, 30.15], [-7.15, -1.87, 30.12], [-14.05, -7.7, 43.4], [-7.19, -9.09, 42.96], [-11.57, -10.26, 43.06], [-4.78, -9.09, 42.18], [-9.39, -8.0, 42.05], [-13.58, -9.31, 41.26], [-6.77, -7.9, 40.8], [-12.31, -6.93, 40.85], [-11.16, -9.29, 40.41], [-4.21, -0.62, 39.86], [-8.73, -9.07, 39.54], [-13.29, -10.29, 38.73], [-6.39, -9.08, 38.49], [-10.74, -7.89, 38.21], [-15.24, -9.05, 37.45], [-8.55, -10.22, 37.12], [-12.81, -8.9, 36.53], [-11.61, -6.62, 36.09], [-6.02, -0.36, 36.09], [-10.41, -8.9, 35.65], [-9.05, -6.61, 35.1], [-8.01, -9.08, 34.75], [-12.58, -7.91, 33.98], [-5.65, -9.1, 33.62], [-10.0, -10.29, 33.31], [-14.53, -9.16, 32.56], [-7.87, -8.0, 32.37], [-12.02, -9.3, 31.72], [-5.21, -0.51, 30.99], [-10.64, -6.98, 31.73], [-9.78, -9.36, 29.89], [-14.02, -7.95, 30.29], [-7.22, -9.2, 29.98]], "largest_force_eV_per_A": 0.063}, "notes_on_the_results": {"known_limit": "Against measurements of liquid metals on crystals with a gap, this method's works of separation did worse than predicting no change. They are those of ideal, clean faces, and can be many times the measured ones, above all on diamond, SiC and nitrides. Our DFT code often warns that a k-mesh, which is shifted off Γ, lacks the crystal's symmetry. For 107 bulk crystals with that warning, the HSE06 gaps were within 0.1 eV of VASP's. Its effect on the slabs is untested. ", "warnings": ["ZnSiAs₂'s bare levels, and so the dipole, are those of its partly filled plane, and may be far from a real surface's. So may the line-up, where the crystals hardly bond.", "The joined cell has rearranged, moving an atom of As in ZnSiAs₂ by 1.5 Å, and another search could end elsewhere.", "The crystals have begun to react or mix, and the values include that. These atoms have lost at least half of their shortest bonds to their own crystal, and are bonded to the other: 1 As of ZnSiAs₂ (from Si to Cu)."]}, "run_times": ["structure search with the learned potential PET-MAD and D3 (227 atoms): 1,050 s on 16 vCPUs (AMD EPYC).", "r²SCAN+rVV10 potentials and edges of a bulk crystal in our DFT code (8 atoms): 8 s on 16 vCPUs (AMD EPYC).", "HSE06 band edges of a bulk crystal in our DFT code (8 atoms): 18 s on 16 vCPUs (Intel Xeon).", "r²SCAN+rVV10 relaxation of a slab in our DFT code, 7 runs (99 to 227 atoms): 153 to 1,741 s each on 16 vCPUs (AMD EPYC, Intel Xeon).", "r²SCAN+rVV10 single point of a slab in our DFT code, 3 runs (227 atoms): 676 to 1,032 s each on 60 vCPUs (AMD EPYC, Intel Xeon).", "r²SCAN+rVV10 single point of a slab in our DFT code, 4 runs (99 to 128 atoms): 291 to 336 s each on 16 vCPUs (AMD EPYC)."]}